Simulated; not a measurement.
{"material": "P6₃/mmc CaIn₂P₂(0001) on F-43m BAs(111)B", "family": "junctions of semiconductors and insulators", "design": {"substrate": "BAs", "film": "CaIn2P2", "fit": 1}, "method": "One abrupt interface between two stoichiometric slabs in vacuum, at 0 K, with the film strained to the substrate. Indices are on the axes of each space group's standard setting. Each crystal was relaxed beforehand in r²SCAN+rVV10 in VASP. The learned potential PET-MAD ranked its faces and endings, and with D3 chose the arrangement, and but for magnetic metals and some other magnets set the film's thinning and inner displacements and each slab's far face, which DFT holds as they are. r²SCAN+rVV10 in our DFT code (PAW, 480 eV, dipole correction) relaxed up to 6 Å on each side of the interface, and the same atoms of each slab alone, for up to three pairs of endings. The values are those of the pair with the highest work of separation less the cost of its two cuts, which is the potential's less what the bare slabs gain in DFT. Band edges are those of the unstrained bulk crystals in HSE06, plus any spin–orbit shift from r²SCAN in VASP, lined up by the atoms' potentials in each slab's middle, and followed to the interface along any field there.", "check_against_measurements": {"summary": "The valence offsets were compared with published measurements on 103 pairs, whatever face was measured, and the conduction offsets on 40, many of them derived from measured gaps. They were 0.91 and 0.93 eV off (root mean square). Half of the valence offsets were within 0.38 eV, but 19 missed by over 1 eV, and the worst by 3.9 eV. Sorted afterwards, those with a face that is said to be made neutral by a partly filled plane, or with a warning of a field, did no better than predicting no change, and those with a gap of over 6 eV were about 1.2 eV off. The work and the dipole are unchecked. About a fifth of the library was added after this comparison: most of its magnets, ordered alloys and semimetals, every crystal of over 24 atoms, and those with Pr, Nd or a noble gas.", "properties": {"valence offset": {"bar": "missed, with a mean error in a change of 0.92 eV, against a bar of 0.35 and 1.76 for predicting no change", "least_change_taken_as_resolved": "0.95 eV"}, "conduction offset": {"bar": "missed, with a mean error in a change of 0.70 eV, against a bar of 0.35 and 1.42 for predicting no change", "least_change_taken_as_resolved": "0.95 eV"}}}, "known_limit": "Our DFT code often warns that a k-mesh, which is shifted off Γ, lacks the crystal's symmetry. For 107 bulk crystals with that warning, the HSE06 gaps were within 0.1 eV of VASP's. Its effect on the slabs is untested.", "warnings": ["Nothing tests how far the two crystals would react in time, or whether this interface could be grown. Other faces, endings or oxygen contents can give very different values."], "caution": "Some of these results are doubtful; see the notes after them.", "substrate": {"formula": "BAs", "space_group": "F-43m", "lattice_lengths_A": [4.78, 4.78, 4.78], "face": "(111)B", "cells_in_the_ending": 4, "outer_planes_before_relaxing": "B, As₄ at 2.1 Å, B₄ at 2.8 Å", "on_the_relaxed_bare_face": "each element's outermost atom lies at a depth of 0.0 Å for B and 0.5 Å for As", "hse06_gap_eV": 1.75, "r2scan_rvv10_gap_without_spin_orbit_coupling_eV": 1.34, "spin_orbit_coupling_included": true, "bare_ionisation_energy_eV": 5.32, "bare_electron_affinity_eV": 3.56}, "film": {"formula": "CaIn2P2", "space_group": "P6_3/mmc", "lattice_lengths_A": [4.036, 4.036, 17.422], "face": "(0001)", "cells_in_the_ending": 1, "outer_planes_before_relaxing": "In, P at 1.2 Å, Ca at 3.0 Å", "on_the_relaxed_bare_face": "each element's outermost atom lies at a depth of 0.0 Å for In, 1.5 Å for P and 3.4 Å for Ca", "note": "The lattice lengths are the unstrained crystal's, and the bare levels the strained film's.", "hse06_gap_eV": 1.14, "r2scan_rvv10_gap_without_spin_orbit_coupling_eV": 0.86, "spin_orbit_coupling_included": true, "bare_ionisation_energy_eV": 4.45, "bare_electron_affinity_eV": 3.31}, "fit": "3 cells of CaIn₂P₂(0001) on 4 of BAs(111)B, with [01-10] along [10-1], in 39.6 Å² and 109 atoms; the film is strained by −3.3% and −3.3% in the plane and +2.2% along its normal", "values": {"valence_offset_eV": 0.37, "conduction_offset_eV": -0.24, "work_of_separation_J_per_m2": 1.99, "shortest_distance_across_A": 1.93, "interface_dipole_eV": -0.5, "alignment": "straddling (type I), with the lower conduction edge in CaIn₂P₂ and the higher valence edge in CaIn₂P₂"}, "standard_errors": {"valence_offset_eV": 0.06, "conduction_offset_eV": 0.06, "interface_dipole_eV": 0.06}, "definitions": {"valence_offset_eV": "The film's valence edge less the substrate's.", "conduction_offset_eV": "The film's conduction edge less the substrate's.", "work_of_separation_J_per_m2": "The energy to part the interface into two relaxed slabs, with the film still strained.", "shortest_distance_across_A": "The shortest distance between an atom of the substrate and one of the film.", "interface_dipole_eV": "How far joining raises the film's levels against the substrate's, from where a common vacuum level puts them.", "standard_errors": "Rough allowances for tied endings, a field in a slab, charge in r²SCAN's bands or a semimetal's gap on the k-mesh. They aren't statistical, and leave out the method's own error."}, "search": ["the learned potential PET-MAD, with D3's dispersion, relaxed 32 placings of 2 pairs of endings, and has a work of separation of 2.03 J/m² for this one", "BAs(111)B is made neutral by a partly filled outer plane, and ends, before relaxing and in 4 cells of its face, in B, As₄ at 2.1 Å, B₄ at 2.8 Å", "CaIn₂P₂ ends, before relaxing and in one cell of its face, in In, P at 1.2 Å, Ca at 3.0 Å"], "other_endings": ["in the same DFT with BAs ending in As₃, B₄ at 0.7 Å, As₄ at 2.8 Å, which ranks 0.13 J/m² behind: valence offset +0.47 eV, conduction offset −0.15 eV, dipole −1.08 eV and work of separation 1.76 J/m², with a bare ionisation energy of 6.00 eV for BAs and In–As nearest across (its joined cell's furthest atom, of B, moved 0.89 Å; less sure, for a field in a slab, next to no gap in the joined cell and states deep in a bare slab's gap)"], "bonding": "shortest distance across 1.93 Å (P–B, the film's atom first); contacts within 1.17 times their covalent radii and 0.7 Å of both atoms' shortest: P–B 2.5 per nm² at 1.93 Å, In–B 5.1 per nm² at 2.31–2.32 Å, In–As 7.6 per nm² at 2.68–2.70 Å", "structure": {"cell_A": [[6.761, 0.0, 0.0], [-3.38, 5.855, 0.0], [0.0, 0.0, 60.48]], "symbols": "B B B As As As As B B B B As As As As B B B B As As As As B B B B As As As As B B B B As As As As B B B B As As As As B B B B As As As As B B B B As As As As B In P Ca P In In P Ca P In In P Ca P In In P Ca P In In P Ca P In In P Ca P In In P Ca P In In P Ca P In In P Ca P In", "substrate_atoms": 64, "positions_from_the_learned_potential_A": [[0.07, 3.87, 7.17], [1.69, 1.06, 7.17], [3.32, 3.87, 7.17], [3.5, 1.89, 7.31], [1.69, 5.02, 7.31], [-0.11, 1.89, 7.32], [-1.69, 4.88, 7.38], [1.69, 4.89, 9.46], [3.39, 1.95, 9.46], [-1.69, 4.88, 9.52], [-0.0, 1.95, 9.46], [-1.69, 2.93, 10.17], [-0.0, 0.0, 10.17], [1.69, 2.93, 10.16], [3.39, 0.0, 10.17], [0.0, 0.0, 12.23], [-1.69, 2.93, 12.23], [3.38, -0.0, 12.23], [1.69, 2.93, 12.23], [0.0, 3.9, 12.92], [1.69, 0.98, 12.92], [3.38, 3.9, 12.92], [5.07, 0.98, 12.92], [1.69, 0.98, 14.99], [0.0, 3.9, 14.99], [5.07, 0.98, 14.99], [3.38, 3.9, 14.99], [1.69, 4.88, 15.68], [3.38, 1.95, 15.68], [-1.69, 4.88, 15.68], [0.0, 1.95, 15.68], [3.38, 1.95, 17.75], [1.69, 4.88, 17.75], [0.0, 1.95, 17.75], [-1.69, 4.88, 17.75], [0.0, 0.0, 18.44], [-1.69, 2.93, 18.44], [3.38, -0.0, 18.44], [1.69, 2.93, 18.44], [-1.69, 2.93, 20.51], [-0.0, 0.0, 20.51], [1.69, 2.93, 20.51], [3.38, -0.0, 20.51], [1.69, 0.98, 21.2], [0.0, 3.9, 21.2], [5.07, 0.98, 21.2], [3.38, 3.9, 21.2], [-0.01, 3.9, 23.25], [1.69, 0.97, 23.27], [3.37, 3.9, 23.26], [5.07, 0.97, 23.27], [3.38, 1.96, 23.96], [1.68, 4.87, 23.93], [0.01, 1.95, 23.94], [-1.7, 4.87, 23.95], [1.68, 4.88, 25.99], [3.37, 1.94, 26.03], [-1.7, 4.88, 26.02], [-0.0, 1.94, 26.01], [-1.67, 2.93, 26.72], [6.74, 0.0, 26.68], [1.68, 2.93, 26.74], [-0.01, 5.84, 26.69], [1.98, 2.93, 28.78], [-2.01, 4.9, 53.31], [-0.89, 2.95, 52.01], [0.24, 4.9, 50.25], [-2.01, 4.9, 48.38], [-0.89, 2.94, 47.15], [-0.89, 2.93, 44.36], [-2.02, 4.88, 43.13], [0.24, 4.88, 41.3], [-0.89, 2.93, 39.47], [-2.02, 4.88, 38.24], [-2.01, 4.9, 35.46], [-0.89, 2.95, 34.24], [0.24, 4.9, 32.43], [-1.96, 4.98, 30.64], [-1.17, 2.94, 29.35], [4.75, 0.99, 53.31], [2.49, 4.9, 52.01], [0.24, 1.0, 50.25], [4.75, 0.99, 48.38], [2.49, 4.9, 47.15], [2.49, 4.88, 44.36], [4.74, 0.97, 43.13], [0.24, 0.98, 41.3], [2.49, 4.88, 39.47], [4.74, 0.98, 38.24], [4.75, 0.99, 35.46], [2.49, 4.9, 34.24], [0.24, 0.99, 32.43], [4.81, 0.9, 30.63], [2.75, 5.07, 29.18], [1.37, 2.95, 53.31], [2.49, 1.0, 52.01], [3.62, 2.95, 50.25], [1.37, 2.95, 48.38], [2.49, 0.99, 47.15], [2.49, 0.97, 44.36], [1.36, 2.92, 43.13], [3.62, 2.93, 41.3], [2.49, 0.97, 39.47], [1.36, 2.93, 38.24], [1.37, 2.95, 35.46], [2.49, 0.99, 34.24], [3.58, 2.94, 32.35], [1.15, 2.96, 30.53], [2.74, 0.79, 29.18]], "relaxed_positions_A": [[0.07, 3.87, 7.17], [1.69, 1.06, 7.17], [3.32, 3.87, 7.17], [3.5, 1.89, 7.31], [1.69, 5.02, 7.31], [-0.11, 1.89, 7.32], [-1.69, 4.88, 7.38], [1.69, 4.89, 9.46], [3.39, 1.95, 9.46], [-1.69, 4.88, 9.52], [-0.0, 1.95, 9.46], [-1.69, 2.93, 10.17], [-0.0, 0.0, 10.17], [1.69, 2.93, 10.16], [3.39, 0.0, 10.17], [0.0, 0.0, 12.23], [-1.69, 2.93, 12.23], [3.38, 0.0, 12.23], [1.69, 2.93, 12.23], [0.0, 3.9, 12.92], [1.69, 0.98, 12.92], [3.38, 3.9, 12.92], [5.07, 0.98, 12.92], [1.69, 0.98, 14.99], [0.0, 3.9, 14.99], [5.07, 0.98, 14.99], [3.38, 3.9, 14.99], [1.69, 4.88, 15.68], [3.38, 1.95, 15.68], [-1.69, 4.88, 15.68], [0.0, 1.95, 15.68], [3.38, 1.95, 17.75], [1.69, 4.88, 17.75], [0.0, 1.95, 17.75], [-1.69, 4.88, 17.75], [0.0, 0.0, 18.44], [-1.69, 2.93, 18.44], [3.38, 0.0, 18.44], [1.69, 2.93, 18.44], [-1.69, 2.93, 20.51], [0.0, 0.0, 20.51], [1.69, 2.93, 20.51], [3.38, 0.0, 20.51], [1.69, 0.98, 21.2], [0.0, 3.9, 21.2], [5.07, 0.98, 21.2], [3.38, 3.9, 21.2], [-0.0, 3.9, 23.26], [1.69, 0.97, 23.27], [3.38, 3.9, 23.26], [5.07, 0.98, 23.27], [3.38, 1.96, 23.96], [1.68, 4.88, 23.94], [0.0, 1.95, 23.95], [-1.69, 4.87, 23.95], [1.69, 4.88, 26.0], [3.37, 1.95, 26.04], [-1.69, 4.88, 26.02], [-0.01, 1.95, 26.02], [-1.67, 2.92, 26.73], [6.75, -0.0, 26.69], [1.67, 2.93, 26.74], [-0.01, 5.84, 26.71], [1.96, 2.92, 28.79], [-2.01, 4.89, 53.31], [-0.88, 2.94, 52.01], [0.24, 4.89, 50.25], [-2.01, 4.89, 48.38], [-0.89, 2.94, 47.15], [-0.89, 2.92, 44.36], [-2.01, 4.87, 43.13], [0.24, 4.87, 41.3], [-0.89, 2.92, 39.47], [-2.01, 4.87, 38.24], [-2.01, 4.89, 35.46], [-0.88, 2.94, 34.23], [0.24, 4.9, 32.46], [-1.96, 4.97, 30.64], [-1.15, 2.94, 29.36], [4.75, 0.99, 53.31], [2.5, 4.89, 52.01], [0.24, 0.99, 50.25], [4.75, 0.99, 48.38], [2.49, 4.89, 47.15], [2.49, 4.87, 44.36], [4.75, 0.97, 43.13], [0.24, 0.97, 41.3], [2.49, 4.87, 39.47], [4.75, 0.97, 38.24], [4.75, 0.99, 35.46], [2.5, 4.89, 34.23], [0.24, 0.98, 32.45], [4.81, 0.9, 30.64], [2.74, 5.07, 29.2], [1.37, 2.94, 53.31], [2.5, 0.99, 52.01], [3.62, 2.94, 50.25], [1.37, 2.94, 48.38], [2.49, 0.99, 47.15], [2.49, 0.97, 44.36], [1.37, 2.92, 43.13], [3.62, 2.92, 41.3], [2.49, 0.97, 39.47], [1.37, 2.92, 38.24], [1.37, 2.94, 35.46], [2.5, 0.99, 34.23], [3.59, 2.94, 32.37], [1.16, 2.95, 30.55], [2.74, 0.79, 29.2]], "largest_force_eV_per_A": 0.057}, "notes_on_the_results": {"warnings": ["The slab of BAs carries a field, by which its levels are put 0.37 eV higher at the interface than in its middle. The values are less sure for that.", "Alone, the slab of BAs has states deep in its gap, as a face that isn't fully reconstructed does. Its bare levels, the dipole and the work may therefore be far from a real surface's, and so may the line-up where the crystals hardly bond.", "The slab of CaIn₂P₂ carries a field, by which its levels are put 0.12 eV lower at the interface than in its middle. The values are less sure for that.", "Alone, the slab of CaIn₂P₂ has states deep in its gap, as a face that isn't fully reconstructed does. Its bare levels, the dipole and the work may therefore be far from a real surface's, and so may the line-up where the crystals hardly bond.", "The joined cell has next to no gap in r²SCAN, so the offsets depend on how the states there are filled.", "Alone, the slab of BAs has rearranged, moving an atom of B by 2.3 Å. Its bare levels are that slab's, and the work is measured against it."]}, "run_times": ["structure search with the learned potential PET-MAD and D3 (109 atoms): 252 s on 16 vCPUs (AMD EPYC).", "r²SCAN+rVV10 potentials and edges of a bulk crystal in our DFT code, 2 runs (2 to 10 atoms): 4 to 14 s each on 16 vCPUs (AMD EPYC, Intel Xeon).", "HSE06 band edges of a bulk crystal in our DFT code, 2 runs (2 to 10 atoms): 8 to 13 s each on 16 vCPUs (Intel Xeon).", "r²SCAN+rVV10 relaxation of a slab in our DFT code, 5 runs (45 to 109 atoms): 123 to 670 s each on 16 vCPUs (Intel Xeon).", "r²SCAN+rVV10 single point of a slab in our DFT code, 5 runs (45 to 109 atoms): 43 to 214 s each on 16 vCPUs (Intel Xeon)."]}